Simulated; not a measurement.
{"formula": "Ba2SiS8O28", "space_group": "P2_1/c", "property": "Bader charges", "method": {"name": "r²SCAN, with Bader's analysis of the density", "program": "our DFT code", "known_error": "In our tests on over 100 crystals, our DFT code's and VASP's mean charges of an element differed by 0.01 e in the median, and by about 0.3 e at most, in perchlorates, where our DFT code's match a calculation with all the electrons."}, "notes": ["Sites are numbered by element in the order of the structure's list, and are given only where an element's atoms differ by 0.05 e or more.", "A Bader charge is not an oxidation state: in a salt it's usually smaller, and in an alloy it also counts how the atoms share the space.", "Our own script averages the atoms' charges, and gives any maximum of the density on a bond between two like atoms of a non-metal or metalloid to those atoms.", "The remaining notes are on the crystal's structure and ground state.", "The gap in r²SCAN is typically 20 to 30% too narrow, by our tests."], "values": {"mean_charges_e": {"Ba": 1.79, "Si": 3.37, "S": 4.0, "O": -1.39}, "charges_of_unlike_sites_e": {"S1": 3.99, "S2": 3.94, "S3": 4.06, "S4": 4.0, "O1": -1.4, "O2": -1.37, "O3": -1.27, "O4": -1.49, "O5": -1.48, "O6": -1.27, "O7": -1.48, "O8": -1.4, "O9": -1.4, "O10": -1.4, "O11": -1.37, "O12": -1.37, "O13": -1.38, "O14": -1.39}, "mean_basin_volumes_Å3": {"Ba": 24.3, "Si": 2.5, "S": 3.8, "O": 16.5}}, "structure": {"cell": {"a": 7.335, "b": 13.597, "c": 13.617, "beta": 114.26}, "sites": [["Ba", "4e", 0.3476, 0.1396, 0.659], ["Si", "2a", 0, 0, 0], ["S", "4e", 0.1222, 0.7082, 0.5812], ["S", "4e", 0.19, 0.5323, 0.892], ["S", "4e", 0.2565, 0.0753, 0.2231], ["S", "4e", 0.2594, 0.1413, 0.9406], ["O", "4e", 0.0217, 0.0497, 0.6573], ["O", "4e", 0.0385, 0.7129, 0.0074], ["O", "4e", 0.0359, 0.1812, 0.8655], ["O", "4e", 0.0812, 0.0188, 0.1404], ["O", "4e", 0.1284, 0.6146, 0.5232], ["O", "4e", 0.2103, 0.0726, 0.3253], ["O", "4e", 0.2188, 0.0562, 0.0004], ["O", "4e", 0.2439, 0.1776, 0.1963], ["O", "4e", 0.2678, 0.0055, 0.4999], ["O", "4e", 0.3103, 0.6049, 0.8695], ["O", "4e", 0.3053, 0.7238, 0.6725], ["O", "4e", 0.3345, 0.1087, 0.8652], ["O", "4e", 0.3657, 0.2172, 0.0141], ["O", "4e", 0.4409, 0.0262, 0.243]], "relaxed_in": "r²SCAN", "starting_structure": "a guess, made by putting other elements into another crystal's structure, and relaxing or resizing it with learned potentials"}, "ground_state": {"method": "r²SCAN", "program": "our DFT code", "energy_above_hull_meV_per_atom": 0, "magnetic_order": "none"}, "notes_on_the_results": {"notes": ["The basins leave out 12% of the cell, where the density is under 0.001 electrons per bohr³."]}, "run_times": {"this_property": ["Our DFT code, r²SCAN single point with Bader charges (78 atoms, 45 k-points): 2.3 min on 16 vCPUs (Intel Xeon)."]}}